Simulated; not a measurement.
{"material": "amorphous Si₅₅Ta₄₅ oxynitride with 8% N", "family": "silicate, aluminate and oxynitride glasses", "design": {"Al": 0, "Mg": 0, "Sr": 0, "La": 0, "Y": 0, "Sc": 0, "Ta": 45, "Ti": 0, "nitrogen": 8}, "nominal_atomic_percent": {"Si": 17.52, "Ta": 14.33, "O": 62.7, "N": 5.45}, "method": "One small cell of this glass, which a learned potential quenched from the melt. r²SCAN in the DFT code relaxed the atoms without spin, in a cell whose volume the potential had set, and HSE06 was run on the result. A gap lies between a cell's highest filled and lowest empty levels at Γ, so tail and defect states count. The formation energy is from the elements' crystals and O₂ and N₂ molecules, with no correction. The quench is many orders of magnitude faster than any real melt's, and the glass has no hydrogen or pores, so a deposited film may be denser or lighter. This composition may crystallise, unmix or lose nitrogen when it is really melted.", "check_against_measurements": "None of these values has been checked against measurements.", "atoms_in_the_cell": {"N": 5, "O": 48, "Si": 14, "Ta": 11}, "shows_crystalline_order": false, "formation_energy_ev_per_atom": -2.682, "r2scan_gap_ev": 2.904, "hse06_gap_ev": 3.835, "relaxation": {"converged": true, "steps": 10, "energy_change_ev": -0.274, "largest_force_left_ev_per_angstrom": 0.035}, "structure_from_the_learned_potential": {"cubic_cell_side_angstrom": 10.658, "positions_angstrom": {"N": [[6.428, 5.702, 7.144], [0.06, 1.67, 1.581], [3.841, 3.259, 3.396], [6.517, 0.259, 8.779], [10.316, 8.607, 4.857]], "O": [[6.176, 4.424, 4.493], [0.825, 7.082, 2.742], [10.049, 0.872, 4.393], [3.495, 0.539, 2.935], [6.586, 8.453, 7.561], [3.95, 3.584, 7.404], [10.028, 4.148, 7.746], [9.223, 0.811, 9.536], [6.997, 7.896, 2.504], [7.059, 2.772, 6.942], [0.702, 4.528, 1.949], [5.884, 4.768, 1.733], [3.445, 10.475, 0.328], [10.602, 3.661, 10.318], [0.975, 10.278, 10.108], [2.32, 8.527, 4.288], [9.113, 4.408, 5.412], [2.91, 0.738, 8.117], [3.432, 1.592, 5.445], [5.691, 4.307, 9.796], [1.605, 2.951, 8.541], [2.036, 8.169, 8.964], [1.645, 6.592, 0.333], [5.668, 10.348, 1.718], [8.752, 7.068, 6.879], [0.496, 9.828, 2.649], [7.393, 9.99, 4.027], [5.711, 1.416, 3.999], [4.44, 9.14, 8.817], [4.212, 6.562, 4.096], [3.713, 8.596, 2.147], [9.204, 8.869, 0.417], [3.654, 6.115, 9.044], [5.062, 8.931, 4.266], [7.75, 2.948, 9.674], [0.31, 6.177, 6.103], [7.026, 7.483, 5.114], [6.557, 8.484, 10.164], [8.804, 0.631, 6.921], [7.823, 5.972, 0.314], [10.519, 8.894, 7.277], [6.83, 2.233, 1.553], [3.086, 5.58, 2.091], [0.969, 0.875, 6.537], [8.877, 3.803, 1.542], [1.156, 3.598, 5.955], [1.148, 5.571, 8.778], [8.788, 0.234, 2.105]], "Si": [[10.547, 4.585, 6.238], [10.18, 7.619, 6.273], [7.154, 7.234, 6.721], [6.033, 9.33, 8.819], [2.138, 6.65, 9.453], [4.019, 10.171, 1.788], [0.813, 8.474, 3.611], [1.55, 5.922, 1.808], [4.072, 1.722, 3.944], [0.53, 4.078, 8.902], [6.637, 8.569, 3.991], [3.782, 8.08, 3.718], [10.271, 0.595, 2.851], [10.425, 3.367, 1.247]], "Ta": [[10.22, 10.453, 6.067], [6.876, 0.73, 2.673], [7.216, 3.931, 0.576], [7.263, 4.305, 5.937], [10.057, 0.024, 0.259], [2.351, 2.241, 6.891], [4.586, 4.88, 3.101], [7.754, 1.51, 8.377], [2.788, 9.954, 9.274], [7.711, 7.746, 0.738], [4.899, 4.906, 8.296]]}}, "structure_relaxed_by_dft": {"cubic_cell_side_angstrom": 10.658, "positions_angstrom": {"N": [[6.413, 5.67, 7.122], [0.07, 1.668, 1.577], [3.794, 3.318, 3.407], [6.55, 0.272, 8.777], [10.278, 8.578, 4.792]], "O": [[6.187, 4.428, 4.498], [0.802, 7.098, 2.654], [10.129, 0.823, 4.429], [3.47, 0.589, 2.921], [6.665, 8.418, 7.644], [3.964, 3.558, 7.438], [10.021, 4.13, 7.735], [9.176, 0.755, 9.669], [6.95, 7.923, 2.558], [7.048, 2.76, 6.929], [0.722, 4.523, 1.924], [5.884, 4.752, 1.736], [3.455, 10.512, 0.334], [10.594, 3.677, 10.296], [0.985, 10.29, 10.085], [2.265, 8.563, 4.225], [9.126, 4.33, 5.383], [2.966, 0.726, 8.162], [3.408, 1.627, 5.423], [5.707, 4.317, 9.794], [1.613, 2.96, 8.536], [2.075, 8.179, 8.928], [1.648, 6.566, 0.279], [5.661, 10.385, 1.733], [8.742, 6.989, 6.761], [0.446, 9.845, 2.556], [7.345, 10.031, 4.068], [5.689, 1.469, 3.97], [4.482, 9.158, 8.86], [4.195, 6.609, 4.113], [3.704, 8.628, 2.133], [9.239, 8.828, 0.535], [3.668, 6.121, 9.009], [4.992, 9.012, 4.256], [7.742, 2.927, 9.695], [0.318, 6.113, 6.035], [6.915, 7.531, 5.15], [6.58, 8.548, 10.236], [8.851, 0.566, 6.975], [7.853, 6.014, 0.366], [10.517, 8.808, 7.2], [6.826, 2.263, 1.544], [3.093, 5.626, 2.081], [1.025, 0.785, 6.602], [8.899, 3.806, 1.516], [1.167, 3.524, 5.973], [1.167, 5.573, 8.7], [8.764, 0.285, 2.155]], "Si": [[10.548, 4.528, 6.217], [10.176, 7.551, 6.169], [7.138, 7.205, 6.721], [6.075, 9.326, 8.853], [2.145, 6.642, 9.41], [4.005, 10.195, 1.812], [0.759, 8.476, 3.54], [1.554, 5.925, 1.766], [4.049, 1.773, 3.93], [0.528, 4.091, 8.883], [6.566, 8.633, 4.035], [3.745, 8.104, 3.715], [10.26, 0.617, 2.865], [10.453, 3.367, 1.224]], "Ta": [[10.268, 10.412, 6.094], [6.853, 0.752, 2.695], [7.227, 3.924, 0.605], [7.279, 4.293, 5.927], [10.098, 10.627, 0.321], [2.379, 2.223, 6.93], [4.576, 4.915, 3.097], [7.794, 1.504, 8.375], [2.807, 9.944, 9.307], [7.703, 7.772, 0.822], [4.907, 4.9, 8.297]]}}, "run_times": ["a learned potential's quench at 7 K/ps in LAMMPS, 4 melts to a run, 4 runs (399 to 402 atoms): 2,435 to 2,527 s each on 4 vCPUs (Intel Xeon).", "a learned potential's quench of 6 small cells in LAMMPS (82 atoms): 142 s on 4 vCPUs (Intel Xeon).", "r²SCAN relaxation, 6 runs (78 to 82 atoms): 58 to 104 s each on 16 vCPUs (Intel Xeon).", "r²SCAN single point, 6 runs (78 to 82 atoms): 7 to 13 s each on 16 vCPUs (Intel Xeon).", "HSE06 single point, 6 runs (78 to 82 atoms): 18 to 41 s each on 16 vCPUs (Intel Xeon)."]}